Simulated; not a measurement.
{"material": "Fm-3m PbS(100) on Ia-3 Sc₂O₃(100)", "family": "junctions of semiconductors and insulators", "design": {"substrate": "Sc2O3", "film": "PbS", "fit": 1}, "method": "One abrupt interface between two stoichiometric slabs in vacuum, at 0 K, with the film strained to the substrate. Indices are on the axes of each space group's standard setting. Each crystal was relaxed beforehand in r²SCAN+rVV10 in VASP. The learned potential PET-MAD ranked its faces and endings, and with D3 chose the arrangement, and but for magnetic metals and some other magnets set the film's thinning and inner displacements and each slab's far face, which DFT holds as they are. r²SCAN+rVV10 in our DFT code (PAW, 480 eV, dipole correction) relaxed up to 6 Å on each side of the interface, and the same atoms of each slab alone, for up to three pairs of endings. The values are those of the pair with the highest work of separation less the cost of its two cuts, which is the potential's less what the bare slabs gain in DFT. Band edges are those of the unstrained bulk crystals in HSE06, plus any spin–orbit shift, lined up by the atoms' potentials in each slab's middle, and followed to the interface along any field there. The spin–orbit shifts of PbS are HSE06's own, on that build. They're how far the whole zone's edges move, against the mean potential, when the coupling is turned on.", "check_against_measurements": {"summary": "The valence offsets were compared with published measurements on 103 pairs, whatever face was measured, and the conduction offsets on 40, many of them derived from measured gaps. They were 0.91 and 0.93 eV off (root mean square). Half of the valence offsets were within 0.38 eV, but 19 missed by over 1 eV, and the worst by 3.9 eV. Sorted afterwards, those with a face that is said to be made neutral by a partly filled plane, or with a warning of a field, did no better than predicting no change, and those with a gap of over 6 eV were about 1.2 eV off. The work and the dipole are unchecked. About a fifth of the library was added after this comparison: most of its magnets, ordered alloys and semimetals, every crystal of over 24 atoms, and those with Pr, Nd or a noble gas.", "properties": {"valence offset": {"bar": "missed, with a mean error in a change of 0.92 eV, against a bar of 0.35 and 1.76 for predicting no change", "least_change_taken_as_resolved": "0.95 eV"}, "conduction offset": {"bar": "missed, with a mean error in a change of 0.70 eV, against a bar of 0.35 and 1.42 for predicting no change", "least_change_taken_as_resolved": "0.95 eV"}}}, "known_limit": "Our DFT code often warns that a k-mesh, which is shifted off Γ, lacks the crystal's symmetry. For 107 bulk crystals with that warning, the HSE06 gaps were within 0.1 eV of VASP's. Its effect on the slabs is untested.", "warnings": ["Only those faces of Sc₂O₃ that have small cells were tried, so it may have one of lower energy.", "Nothing tests how far the two crystals would react in time, or whether this interface could be grown. Other faces, endings or oxygen contents can give very different values."], "caution": "Some of these results are doubtful; see the notes after them.", "substrate": {"formula": "Sc2O3", "space_group": "Ia-3", "lattice_lengths_A": [9.841, 9.841, 9.841], "face": "(100)", "cells_in_the_ending": 1, "outer_planes_before_relaxing": "O, Sc₂ at 1.2 Å, Sc₂ at 1.5 Å, O₇ at 2.3 Å (the cut goes through a plane of O₈, and leaves it partly filled, with O)", "on_the_relaxed_bare_face": "each element's outermost atom lies at a depth of 0.0 Å for O and 1.2 Å for Sc", "hse06_gap_eV": 5.69, "r2scan_rvv10_gap_without_spin_orbit_coupling_eV": 4.42, "spin_orbit_coupling_included": false, "bare_ionisation_energy_eV": 6.22, "bare_electron_affinity_eV": 0.53}, "film": {"formula": "PbS", "space_group": "Fm-3m", "lattice_lengths_A": [5.944, 5.944, 5.944], "face": "(100)", "cells_in_the_ending": 1, "outer_planes_before_relaxing": "PbS, PbS at 3.0 Å", "on_the_relaxed_bare_face": "each element's outermost atom lies at a depth of 0.0 Å for Pb and 0.0 Å for S", "note": "The lattice lengths are the unstrained crystal's, and the bare levels the strained film's.", "hse06_gap_eV": 0.3, "r2scan_rvv10_gap_without_spin_orbit_coupling_eV": 0.59, "spin_orbit_coupling_included": true, "bare_ionisation_energy_eV": 4.67, "bare_electron_affinity_eV": 4.36}, "fit": "5 cells of PbS(100) on 1 of Sc₂O₃(100), with [031] along [001], in 96.9 Å² and 240 atoms; the film is strained by +4.7% and +4.7% in the plane and −1.4% along its normal", "values": {"valence_offset_eV": 2.91, "conduction_offset_eV": -2.48, "work_of_separation_J_per_m2": 1.18, "shortest_distance_across_A": 2.21, "interface_dipole_eV": 1.35, "alignment": "straddling (type I), with the lower conduction edge in PbS and the higher valence edge in PbS"}, "standard_errors": {}, "definitions": {"valence_offset_eV": "The film's valence edge less the substrate's.", "conduction_offset_eV": "The film's conduction edge less the substrate's.", "work_of_separation_J_per_m2": "The energy to part the interface into two relaxed slabs, with the film still strained.", "shortest_distance_across_A": "The shortest distance between an atom of the substrate and one of the film.", "interface_dipole_eV": "How far joining raises the film's levels against the substrate's, from where a common vacuum level puts them."}, "search": ["the learned potential PET-MAD, with D3's dispersion, relaxed 32 placings of 2 pairs of endings, and has a work of separation of 1.25 J/m² for this one", "Sc₂O₃ ends, before relaxing and in one cell of its face, in O, Sc₂ at 1.2 Å, Sc₂ at 1.5 Å, O₇ at 2.3 Å (the cut goes through a plane of O₈, and leaves it partly filled, with O)", "PbS ends, before relaxing and in one cell of its face, in PbS, PbS at 3.0 Å"], "other_endings": ["in the same DFT with Sc₂O₃ ending in O₂, Sc₂ at 1.2 Å, Sc₂ at 1.5 Å, O₆ at 2.3 Å (the cut goes through a plane of O₈, and leaves it partly filled, with O₂), which ranks 0.34 J/m² behind: valence offset +2.95 eV, conduction offset −2.43 eV, dipole −0.29 eV and work of separation 0.73 J/m², with a bare ionisation energy of 7.90 eV for Sc₂O₃ and Pb–O nearest across (its joined cell's furthest atom, of Pb, moved 0.86 Å)"], "bonding": "shortest distance across 2.21 Å (Pb–O, the film's atom first); contacts within 1.17 times their covalent radii and 0.7 Å of both atoms' shortest: Pb–O 4.1 per nm² at 2.21–2.46 Å, S–Sc 5.2 per nm² at 2.53–2.76 Å, Pb–Sc 1.0 per nm² at 3.30 Å", "structure": {"cell_A": [[9.841, 0.0, 0.0], [0.0, 9.841, 0.0], [0.0, 0.0, 57.6]], "symbols": "O Sc Sc Sc Sc O O O O O O O O O O O Sc Sc Sc Sc Sc Sc Sc Sc O O O O O O O O O O O O Sc Sc Sc Sc Sc Sc Sc Sc O O O O O O O O O O O O Sc Sc Sc Sc Sc Sc Sc Sc O O O O O O O O O O O O Sc Sc Sc Sc Sc Sc Sc Sc O O O O O O O O O O O O Sc Sc Sc Sc Sc Sc Sc Sc O O O O O O O O O O O O Sc Sc Sc Sc Sc Sc Sc Sc O O O O O O O O O O O O Sc Sc Sc Sc Sc Sc Sc Sc O O O O O O O O O O O Sc Sc Sc Sc O Pb S Pb S Pb S Pb S Pb S Pb S Pb S Pb S Pb S Pb S Pb S Pb S Pb S Pb S Pb S Pb S Pb S Pb S Pb S Pb S Pb S Pb S Pb S Pb S Pb S Pb S Pb S Pb S Pb S Pb S Pb S Pb S Pb S Pb S Pb S Pb S Pb S Pb S Pb S Pb S", "substrate_atoms": 160, "positions_from_the_learned_potential_A": [[8.39, 6.14, 7.28], [4.57, 7.18, 8.47], [9.37, 7.32, 8.45], [2.41, 0.12, 8.8], [7.64, 4.93, 8.66], [1.34, 8.16, 8.99], [8.88, 3.5, 9.35], [6.15, 6.56, 9.26], [3.66, 1.53, 9.29], [3.5, 5.94, 9.38], [8.45, 8.69, 9.44], [6.58, 0.97, 9.48], [6.22, 3.91, 9.74], [1.18, 1.06, 9.9], [8.75, 6.11, 9.94], [3.91, 8.7, 9.5], [7.35, 7.49, 10.75], [7.42, 2.4, 10.45], [2.57, 2.32, 10.78], [2.43, 7.29, 10.67], [5.1, 0.45, 10.49], [9.69, 4.53, 10.84], [9.76, 9.53, 10.73], [5.03, 5.15, 10.69], [8.8, 1.18, 11.66], [3.89, 3.72, 11.63], [5.93, 8.7, 11.63], [1.1, 6.07, 11.6], [3.43, 1.04, 11.99], [1.53, 8.73, 11.9], [6.45, 6.02, 11.98], [8.31, 3.84, 12.04], [3.75, 6.43, 12.05], [6.11, 1.56, 12.06], [8.65, 8.36, 12.14], [1.2, 3.4, 11.95], [2.49, 4.91, 12.78], [7.33, 0.06, 12.79], [9.48, 2.44, 13.14], [0.35, 7.39, 13.14], [5.26, 7.39, 13.12], [4.62, 2.43, 13.14], [7.37, 4.92, 13.5], [2.47, 9.83, 13.48], [6.09, 3.4, 14.19], [3.75, 8.32, 14.19], [1.17, 1.52, 14.19], [8.67, 6.44, 14.19], [6.44, 8.78, 14.3], [8.32, 1.07, 14.3], [3.4, 3.85, 14.3], [1.52, 5.99, 14.3], [1.07, 8.67, 14.65], [5.99, 6.09, 14.65], [3.85, 1.17, 14.65], [8.78, 3.75, 14.65], [2.46, 2.46, 15.59], [2.46, 7.38, 15.59], [7.38, 7.38, 15.59], [7.38, 2.46, 15.59], [0.0, 5.27, 15.59], [4.92, 9.49, 15.59], [4.92, 4.57, 15.59], [0.0, 0.35, 15.59], [3.85, 6.09, 16.53], [8.78, 8.67, 16.53], [1.07, 3.75, 16.53], [5.99, 1.17, 16.53], [8.32, 5.99, 16.88], [6.44, 3.85, 16.88], [1.52, 1.07, 16.88], [3.4, 8.78, 16.88], [8.67, 1.52, 16.98], [1.17, 6.44, 16.98], [3.75, 3.4, 16.98], [6.09, 8.32, 16.98], [7.38, 0.0, 17.7], [2.46, 4.92, 17.7], [4.57, 7.38, 18.05], [5.27, 2.46, 18.05], [0.35, 2.46, 18.05], [9.49, 7.38, 18.05], [2.46, 0.0, 18.4], [7.38, 4.92, 18.4], [1.17, 8.32, 19.11], [8.67, 3.4, 19.11], [6.09, 6.44, 19.11], [3.75, 1.52, 19.11], [1.52, 3.85, 19.22], [3.4, 5.99, 19.22], [8.32, 8.78, 19.22], [6.44, 1.07, 19.22], [5.99, 3.75, 19.57], [1.07, 1.17, 19.57], [8.78, 6.09, 19.57], [3.85, 8.67, 19.57], [7.38, 7.38, 20.51], [7.38, 2.46, 20.51], [2.46, 2.46, 20.51], [2.46, 7.38, 20.51], [4.92, 0.35, 20.51], [0.0, 4.57, 20.51], [0.0, 9.49, 20.51], [4.92, 5.27, 20.51], [8.78, 1.17, 21.45], [3.85, 3.75, 21.45], [5.99, 8.67, 21.45], [1.07, 6.09, 21.45], [3.4, 1.07, 21.8], [1.52, 8.78, 21.8], [6.44, 5.99, 21.8], [8.32, 3.85, 21.8], [3.75, 6.44, 21.9], [6.09, 1.52, 21.9], [8.67, 8.32, 21.9], [1.17, 3.4, 21.9], [2.48, 4.9, 22.58], [7.37, 0.03, 22.59], [9.49, 2.45, 22.96], [0.37, 7.41, 22.94], [5.23, 7.4, 22.94], [4.57, 2.46, 22.96], [7.35, 4.9, 23.3], [2.48, 9.82, 23.31], [6.07, 3.42, 23.98], [3.74, 8.31, 24.07], [1.19, 1.5, 24.02], [8.69, 6.41, 24.1], [6.39, 8.83, 24.09], [8.32, 1.08, 24.13], [3.4, 3.83, 24.15], [1.58, 6.02, 24.05], [1.07, 8.68, 24.47], [5.96, 6.12, 24.47], [3.9, 1.14, 24.49], [8.74, 3.74, 24.49], [2.51, 2.39, 25.43], [2.45, 7.41, 25.51], [7.34, 7.53, 25.22], [7.32, 2.49, 25.4], [0.17, 5.24, 25.21], [4.83, 9.45, 25.53], [4.88, 4.63, 25.42], [0.0, 0.34, 25.38], [3.75, 6.0, 26.48], [8.67, 8.73, 26.18], [1.13, 3.72, 26.15], [5.98, 1.11, 26.55], [6.36, 3.84, 26.6], [1.42, 1.12, 26.76], [3.38, 8.75, 26.76], [8.57, 1.59, 26.87], [1.02, 6.39, 26.64], [3.66, 3.32, 26.94], [6.14, 8.22, 26.7], [7.43, 9.66, 27.37], [2.18, 4.99, 27.46], [5.29, 2.65, 27.77], [0.27, 2.52, 27.69], [0.63, 4.24, 28.62], [8.17, 8.21, 50.32], [9.36, 5.55, 50.29], [9.22, 5.35, 47.55], [8.32, 8.41, 47.59], [8.24, 8.3, 44.43], [9.22, 5.35, 44.43], [9.22, 5.35, 41.5], [8.24, 8.3, 41.5], [8.24, 8.3, 38.57], [9.22, 5.35, 38.57], [9.22, 5.35, 35.64], [8.24, 8.3, 35.64], [8.04, 8.33, 32.56], [9.34, 5.24, 32.39], [9.52, 5.97, 29.6], [7.55, 8.71, 29.68], [0.29, 2.3, 50.32], [1.49, 9.49, 50.29], [1.35, 9.28, 47.55], [0.44, 2.5, 47.59], [0.37, 2.4, 44.43], [1.35, 9.29, 44.43], [1.35, 9.29, 41.5], [0.37, 2.4, 41.5], [0.37, 2.4, 38.57], [1.35, 9.29, 38.57], [1.35, 9.29, 35.64], [0.37, 2.4, 35.64], [0.35, 2.46, 32.73], [1.56, 9.19, 32.77], [2.04, 9.42, 28.54], [0.35, 1.52, 30.04], [4.23, 0.33, 50.32], [5.43, 7.52, 50.29], [5.29, 7.31, 47.55], [4.38, 0.53, 47.59], [4.3, 0.43, 44.43], [5.29, 7.32, 44.43], [5.29, 7.32, 41.5], [4.3, 0.43, 41.5], [4.3, 0.43, 38.57], [5.29, 7.32, 38.57], [5.29, 7.32, 35.64], [4.3, 0.43, 35.64], [4.15, 0.35, 32.62], [5.4, 7.26, 32.72], [4.87, 7.15, 28.33], [4.24, 0.9, 29.56], [6.2, 4.27, 50.32], [7.4, 1.61, 50.29], [7.26, 1.41, 47.55], [6.35, 4.47, 47.59], [6.27, 4.37, 44.43], [7.26, 1.41, 44.43], [7.26, 1.41, 41.5], [6.27, 4.37, 41.5], [6.27, 4.37, 38.57], [7.26, 1.41, 38.57], [7.26, 1.41, 35.64], [6.27, 4.37, 35.64], [6.2, 4.61, 32.48], [7.4, 1.31, 32.75], [7.49, 1.52, 30.13], [5.61, 4.41, 29.68], [2.26, 6.24, 50.32], [3.46, 3.58, 50.29], [3.32, 3.38, 47.55], [2.41, 6.44, 47.59], [2.34, 6.33, 44.43], [3.32, 3.38, 44.43], [3.32, 3.38, 41.5], [2.34, 6.33, 41.5], [2.34, 6.33, 38.57], [3.32, 3.38, 38.57], [3.32, 3.38, 35.64], [2.34, 6.33, 35.64], [2.3, 6.56, 32.65], [3.39, 3.18, 32.81], [3.05, 3.36, 30.18], [2.34, 6.56, 29.73]], "relaxed_positions_A": [[8.39, 6.14, 7.28], [4.57, 7.18, 8.47], [9.37, 7.32, 8.45], [2.41, 0.12, 8.8], [7.64, 4.93, 8.66], [1.34, 8.16, 8.99], [8.88, 3.5, 9.35], [6.15, 6.56, 9.26], [3.66, 1.53, 9.29], [3.5, 5.94, 9.38], [8.45, 8.69, 9.44], [6.58, 0.97, 9.48], [6.22, 3.91, 9.74], [1.18, 1.06, 9.9], [8.75, 6.11, 9.94], [3.91, 8.7, 9.5], [7.35, 7.49, 10.75], [7.42, 2.4, 10.45], [2.57, 2.32, 10.78], [2.43, 7.29, 10.67], [5.1, 0.45, 10.49], [9.69, 4.53, 10.84], [9.76, 9.53, 10.73], [5.03, 5.15, 10.69], [8.8, 1.18, 11.66], [3.89, 3.72, 11.63], [5.93, 8.7, 11.63], [1.1, 6.07, 11.6], [3.43, 1.04, 11.99], [1.53, 8.73, 11.9], [6.45, 6.02, 11.98], [8.31, 3.84, 12.04], [3.75, 6.43, 12.05], [6.11, 1.56, 12.06], [8.65, 8.36, 12.14], [1.2, 3.4, 11.95], [2.49, 4.91, 12.78], [7.33, 0.06, 12.79], [9.48, 2.44, 13.14], [0.35, 7.39, 13.14], [5.26, 7.39, 13.12], [4.62, 2.43, 13.14], [7.37, 4.92, 13.5], [2.47, 9.83, 13.48], [6.09, 3.4, 14.19], [3.75, 8.32, 14.19], [1.17, 1.52, 14.19], [8.67, 6.44, 14.19], [6.44, 8.78, 14.3], [8.32, 1.07, 14.3], [3.4, 3.85, 14.3], [1.52, 5.99, 14.3], [1.07, 8.67, 14.65], [5.99, 6.09, 14.65], [3.85, 1.17, 14.65], [8.78, 3.75, 14.65], [2.46, 2.46, 15.59], [2.46, 7.38, 15.59], [7.38, 7.38, 15.59], [7.38, 2.46, 15.59], [0.0, 5.27, 15.59], [4.92, 9.49, 15.59], [4.92, 4.57, 15.59], [0.0, 0.35, 15.59], [3.85, 6.09, 16.53], [8.78, 8.67, 16.53], [1.07, 3.75, 16.53], [5.99, 1.17, 16.53], [8.32, 5.99, 16.88], [6.44, 3.85, 16.88], [1.52, 1.07, 16.88], [3.4, 8.78, 16.88], [8.67, 1.52, 16.98], [1.17, 6.44, 16.98], [3.75, 3.4, 16.98], [6.09, 8.32, 16.98], [7.38, 0.0, 17.7], [2.46, 4.92, 17.7], [4.57, 7.38, 18.05], [5.27, 2.46, 18.05], [0.35, 2.46, 18.05], [9.49, 7.38, 18.05], [2.46, 0.0, 18.4], [7.38, 4.92, 18.4], [1.17, 8.32, 19.11], [8.67, 3.4, 19.11], [6.09, 6.44, 19.11], [3.75, 1.52, 19.11], [1.52, 3.85, 19.22], [3.4, 5.99, 19.22], [8.32, 8.78, 19.22], [6.44, 1.07, 19.22], [5.99, 3.75, 19.57], [1.07, 1.17, 19.57], [8.78, 6.09, 19.57], [3.85, 8.67, 19.57], [7.38, 7.38, 20.51], [7.38, 2.46, 20.51], [2.46, 2.46, 20.51], [2.46, 7.38, 20.51], [4.92, 0.35, 20.51], [0.0, 4.57, 20.51], [0.0, 9.49, 20.51], [4.92, 5.27, 20.51], [8.78, 1.17, 21.45], [3.85, 3.75, 21.45], [5.99, 8.67, 21.45], [1.07, 6.09, 21.45], [3.4, 1.07, 21.8], [1.52, 8.78, 21.8], [6.44, 5.99, 21.8], [8.32, 3.85, 21.8], [3.75, 6.44, 21.9], [6.09, 1.52, 21.9], [8.67, 8.32, 21.9], [1.17, 3.4, 21.9], [2.48, 4.9, 22.59], [7.37, 0.03, 22.6], [9.49, 2.46, 22.97], [0.37, 7.41, 22.96], [5.23, 7.4, 22.95], [4.56, 2.46, 22.97], [7.35, 4.91, 23.32], [2.48, 9.83, 23.33], [6.08, 3.42, 23.98], [3.74, 8.31, 24.07], [1.19, 1.51, 24.02], [8.68, 6.42, 24.12], [6.4, 8.82, 24.1], [8.31, 1.08, 24.13], [3.4, 3.83, 24.15], [1.57, 6.02, 24.06], [1.06, 8.69, 24.47], [5.96, 6.12, 24.47], [3.89, 1.15, 24.5], [8.74, 3.75, 24.49], [2.5, 2.4, 25.45], [2.46, 7.41, 25.53], [7.33, 7.53, 25.26], [7.32, 2.49, 25.41], [0.17, 5.26, 25.23], [4.83, 9.45, 25.55], [4.87, 4.64, 25.44], [0.0, 0.35, 25.4], [3.72, 6.0, 26.43], [8.66, 8.76, 26.19], [1.14, 3.74, 26.17], [5.99, 1.12, 26.53], [6.37, 3.85, 26.6], [1.42, 1.14, 26.76], [3.35, 8.79, 26.72], [8.58, 1.6, 26.86], [1.0, 6.41, 26.66], [3.68, 3.33, 26.93], [6.13, 8.22, 26.74], [7.42, 9.68, 27.38], [2.21, 5.02, 27.47], [5.31, 2.66, 27.78], [0.29, 2.53, 27.71], [0.66, 4.25, 28.65], [8.17, 8.19, 50.32], [9.36, 5.53, 50.29], [9.22, 5.33, 47.55], [8.31, 8.39, 47.59], [8.24, 8.29, 44.43], [9.22, 5.33, 44.43], [9.22, 5.33, 41.5], [8.24, 8.29, 41.5], [8.24, 8.29, 38.57], [9.22, 5.33, 38.57], [9.22, 5.33, 35.64], [8.24, 8.29, 35.64], [8.09, 8.28, 32.64], [9.33, 5.24, 32.44], [9.57, 5.97, 29.66], [7.51, 8.65, 29.69], [0.29, 2.28, 50.32], [1.49, 9.47, 50.29], [1.35, 9.26, 47.55], [0.44, 2.49, 47.59], [0.37, 2.38, 44.43], [1.35, 9.27, 44.43], [1.35, 9.27, 41.5], [0.37, 2.38, 41.5], [0.37, 2.38, 38.57], [1.35, 9.27, 38.57], [1.35, 9.27, 35.64], [0.37, 2.38, 35.64], [0.37, 2.43, 32.73], [1.55, 9.17, 32.76], [2.04, 9.39, 28.53], [0.33, 1.48, 30.04], [4.23, 0.32, 50.32], [5.42, 7.5, 50.29], [5.29, 7.3, 47.55], [4.38, 0.52, 47.59], [4.3, 0.41, 44.43], [5.29, 7.3, 44.43], [5.29, 7.3, 41.5], [4.3, 0.41, 41.5], [4.3, 0.41, 38.57], [5.29, 7.3, 38.57], [5.29, 7.3, 35.64], [4.3, 0.41, 35.64], [4.16, 0.33, 32.65], [5.41, 7.22, 32.71], [5.01, 7.2, 28.55], [4.26, 0.88, 29.54], [6.2, 4.25, 50.32], [7.39, 1.6, 50.29], [7.25, 1.39, 47.55], [6.35, 4.45, 47.59], [6.27, 4.35, 44.43], [7.25, 1.4, 44.43], [7.25, 1.4, 41.5], [6.27, 4.35, 41.5], [6.27, 4.35, 38.57], [7.25, 1.4, 38.57], [7.25, 1.4, 35.64], [6.27, 4.35, 35.64], [6.22, 4.57, 32.55], [7.42, 1.27, 32.76], [7.46, 1.49, 30.16], [5.64, 4.44, 29.69], [2.26, 6.22, 50.32], [3.46, 3.57, 50.29], [3.32, 3.36, 47.55], [2.41, 6.42, 47.59], [2.33, 6.32, 44.43], [3.32, 3.36, 44.43], [3.32, 3.36, 41.5], [2.33, 6.32, 41.5], [2.33, 6.32, 38.57], [3.32, 3.36, 38.57], [3.32, 3.36, 35.64], [2.33, 6.32, 35.64], [2.37, 6.54, 32.68], [3.44, 3.16, 32.81], [3.05, 3.36, 30.19], [2.4, 6.55, 29.75]], "largest_force_eV_per_A": 0.036}, "notes_on_the_results": {"warnings": ["Sc₂O₃'s bare levels, and so the dipole, are those of its partly filled plane, and may be far from a real surface's. So may the line-up, where the crystals hardly bond.", "In the slab of PbS, the elements' potentials have shifted from the bulk's by amounts that differ by 0.31 eV, and their mean places its edges.", "Spin–orbit coupling may close or invert PbS's gap, so its edges may be out by a few tenths of an eV.", "The joined cell has rearranged, moving an atom of Pb in PbS by 1.4 Å, and another search could end elsewhere.", "The comparison with measurements had no search of the whole zone, and took every spin–orbit shift from r²SCAN, so it doesn't test how the edges of PbS are found here."]}, "run_times": ["structure search with the learned potential PET-MAD and D3 (240 atoms): 743 s on 16 vCPUs (AMD EPYC).", "r²SCAN+rVV10 potentials and edges of a bulk crystal in our DFT code, 2 runs (2 to 40 atoms): 5 to 10 s each on 16 vCPUs (AMD EPYC, Intel Xeon).", "HSE06 band edges of a bulk crystal in our DFT code (40 atoms): 41 s on 60 vCPUs (AMD EPYC).", "HSE06 band edges of a bulk crystal in our DFT code (2 atoms): 8 s on 16 vCPUs (AMD EPYC).", "r²SCAN+rVV10 relaxation of a slab in our DFT code, 5 runs (80 to 240 atoms): 108 to 1,751 s each on 16 vCPUs (AMD EPYC, Intel Xeon).", "r²SCAN+rVV10 single point of a slab in our DFT code, 5 runs (80 to 240 atoms): 35 to 315 s each on 16 vCPUs (AMD EPYC, Intel Xeon).", "HSE06 band edges of Sc₂O₃, at listed points and over the zone, in our DFT code (40 atoms): 25 s on 16 vCPUs (AMD EPYC).", "HSE06 band edges of PbS, at listed points and over the zone, in our DFT code (2 atoms): 9 s on 16 vCPUs (AMD EPYC).", "HSE06 band edges of PbS over the zone, without and with spin–orbit coupling, each started from r²SCAN, in our DFT code (2 atoms): 54 s on 16 vCPUs (Intel Xeon)."]}